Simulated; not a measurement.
{"reaction": "IrH3F3 + BH3 → IrH4F2 + BH2F", "what": "Exchange of ligands in the gas: F on Ir changes places with H on the B of BH3.", "about": "One reaction of two uncharged molecules in the gas. The first is a precursor for atomic layer or chemical vapour deposition, a fragment of one or the product of its earlier exchanges, and the other a co-reactant, etchant, by-product or radical that it may meet. Such reactions run where doses overlap, and are only analogues of those on a surface. The reaction was listed by rule, so the same pair may react faster in another way, and its molecules may never have been made. Each is taken as a monomer, though some, such as BH3 and many of Al's, dimerise. Formulas show which atoms are joined, and no multiple bonds.", "method": {"program": "PySCF 2.15.1, in Gaussian basis sets with density fitting. Elements beyond Kr have scalar-relativistic core potentials, and lighter ones no relativity.", "search": "The learned potential OrbMol-v2 searched each molecule's shapes, conformers and spins. It sought the path from random guesses with the bonds half made, and by drawing the free molecules together, and followed each saddle down on both sides. Isomers of one complex are taken to interconvert freely.", "structures": "The lowest few forms of each molecule and the lowest path's saddles were relaxed in ωB97X-D3(BJ), in def2-TZVP with def2-SVP on C and H. So were that path's intermediates, and the reactants' complex and the deepest one where the potential binds them by over 34 kJ/mol, in one whole spin. That functional also gave the harmonic vibrations (by finite differences), the dipoles, the Mayer bond orders and the Hirshfeld charges, whose free atoms are spherical, spin-restricted Hartree–Fock ones.", "energies": "Single points on those structures in def2-TZVPD, with no counterpoise correction. ωB97M-V is the main method, and each molecule has the spin that is lowest in it. Open shells are unrestricted, and so is a singlet saddle, pair's complex or molecule with a partly filled d shell, where ωB97X-D3(BJ) finds that lower. Those states were tested for stability only in that functional, from which the others start. The d⁰ molecules of Cr, Ru and Os were tested too, unless a doubt says otherwise, but are taken as open shells only where all four functionals prefer that by 8 kJ/mol or more, since exact exchange favours it. Other singlet molecules are restricted and untested. r²SCAN has no exact exchange, and usually puts barriers too low. Spin–orbit coupling is left out, but for the levels of free O, OH and halogen atoms, which are from separate first-order PBE0 runs in our DFT code.", "CCSD(T)": "On restricted Hartree–Fock orbitals with a frozen core, in def2-TZVPP, plus MP2's change on going to def2-QZVPP. It isn't extrapolated to a complete basis. Transition metals' outer s and p shells, and the d shells of Ga to Br and In to I, are correlated in these valence bases with no counterpoise correction, which overbinds their saddles and complexes (by up to 26 kJ/mol, or 39%, in a few tests in MP2).", "thermal_terms": "Ideal gases at 1 bar, of rigid rotors with unscaled harmonic vibrations, each in one conformer. The entropy of modes under about 100 cm⁻¹ is damped by Grimme's formula. All the methods share these terms."}, "known_errors": ["Against measurements on small molecules, ωB97M-V missed three of our five marks. Its reaction enthalpies are off by 7 kJ/mol on average (8%) in 27 cases with no transition metal, which passed, and by 20 (24%) in 14 with one, which missed. Its 16 rates of abstraction are off threefold on average, which passed. Its 12 other rates are off twentyfold, and their changes between like cases by 106%, which missed. The worst are its only two of transition metals: Ti(NMe2)4 with NH3 is ten million times too slow, for no known reason, and Fe(CO)4 with H2, which changes spin, 20,000 times too fast. Its 20 activation energies are off by 7 kJ/mol (42%), which missed. In that order CCSD(T), which lacks that Ti case, is off by 6%, 16%, elevenfold, eightfold and 21%. Four more cases have no calculated rate. Nearly all the rates are of silanes and germanes, and none is of Mo, W, Ru, Rh or Ir, nor of an exchange between centres, a silylation, an addition to an oxo or a transfer of O.", "In 47 random cases with a rate, most of them small, a separate search from other random starts gave one over ten times higher in 1 (2%), by 300,000 times, and over ten times lower in 2.", "DFT refines only the potential's lowest saddle for a stage, unless that fails. "], "caution": "Some of these results are doubtful; see the notes after them.", "molecules": {"IrH3F3": {"spin": "quartet", "reacting_bonds": ["Ir–F 1.91 Å, order 0.81"], "charges_e": ["Ir +0.54"], "dipole_D": 2.81, "symmetry_number": 3}, "BH3": {"spin": "singlet", "reacting_bonds": ["B–H 1.20 Å, order 0.98"], "charges_e": ["B +0.18"], "dipole_D": 0.0, "symmetry_number": 6}, "IrH4F2": {"spin": "quartet", "reacting_bonds": ["Ir–H 1.64 Å, order 0.79"], "charges_e": ["Ir +0.41"], "dipole_D": 2.17, "symmetry_number": 2}, "BH2F": {"spin": "singlet", "reacting_bonds": ["B–F 1.32 Å, order 1.21"], "charges_e": ["B +0.26"], "dipole_D": 0.79, "symmetry_number": 2}}, "reaction_enthalpy_at_298_K_kJ_mol": {"ωB97M-V": -163.2, "PW6B95-D3(BJ)": -159.0, "PBE0-D3(BJ)": -158.9, "r²SCAN-D4": -141.5, "CCSD(T)": -164.4, "range": "22.9 kJ/mol, 15% of their mean size", "signs": "agree"}, "of_which_zero_point_kJ_mol": -1.6, "reaction_entropy_at_298_K_J_mol_K": 22.1, "ωB97M-V_reaction_free_energy_at_1_bar_kJ_mol": {"100 °C": -171.4, "200 °C": -173.4, "300 °C": -175.5, "400 °C": -177.5}, "paths": [{"whole_spin": "quartet", "tries": 240, "path": "None was found, which doesn't show that the reaction is slow."}], "doubts": ["An open 5d shell has strong spin–orbit coupling, which is left out, and can move these energies by tens of kJ/mol.", "Some of these results are doubtful; see the notes after them."], "notes_on_the_results": {"caution": ["No doublet minimum was found for IrH3F3. In ωB97X-D3(BJ) every such start rearranged, the best to a form at least 206 kJ/mol lower, in which a new H–H bond has formed. So the values below are for a high-lying quartet, and not for what would really be there. No doublet minimum was found for IrH4F2. In ωB97X-D3(BJ) every such start rearranged, the best to a form at least 242 kJ/mol lower, in which a new H–H bond has formed. So the values below are for a high-lying quartet, and not for what the pair would really form."], "doubts": ["In ωB97X-D3(BJ) IrH3F3 has a doublet form at least 206 kJ/mol lower, in which a new H–H bond has formed, so it may not last.", "In ωB97X-D3(BJ) IrH4F2 has a doublet form at least 242 kJ/mol lower, in which a new H–H bond has formed, so it may not last."]}, "run_times": ["search over shapes, conformers and spins, with the learned potential OrbMol-v2, 4 runs (4 to 7 atoms): 12 to 43 s each on 4 vCPUs (AMD EPYC).", "ωB97X-D3(BJ) relaxations and vibrations, and single points in four functionals, in PySCF, 2 runs (7 atoms): 1,052 to 1,495 s each on 16 vCPUs (AMD EPYC).", "ωB97X-D3(BJ) relaxations and vibrations, and single points in four functionals, in PySCF, 2 runs (4 atoms): 14 to 30 s each on 4 vCPUs (AMD EPYC).", "search for a reaction's path, with the learned potential OrbMol-v2, 2 runs (11 atoms): 174 to 388 s each on 16 vCPUs (AMD EPYC, Intel Xeon).", "CCSD(T) in a triple-zeta basis, and MP2 in that and a quadruple-zeta one, in PySCF, 2 runs (7 atoms): 1,055 to 2,019 s each on 8 vCPUs (Intel Xeon).", "CCSD(T) in a triple-zeta basis, and MP2 in that and a quadruple-zeta one, in PySCF, 2 runs (4 atoms): 5 to 11 s each on 4 vCPUs (AMD EPYC)."]}